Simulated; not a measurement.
{"series": "Clusters of 6 atoms on Ta(110)", "what_changes": "the metal", "about": "These values are gathered from the members' own records, and the series may have further members that aren't given here. A pair of members is compared in the methods that have both. The methods disagree on it if two put it in opposite orders, each by more than any stated margin, and it's otherwise too close to tell if one is within that margin. Signs are counted likewise. A percentage is null where the mean size is within the margin. Agreement between methods doesn't show that they're right.", "quantities": [{"quantity": "heaped less flat, for the whole cluster (positive if flat is lower), in eV", "methods_and_checks": ["Slab DFT in our DFT code, on the lowest flat and heaped clusters that a search with learned potentials and DFT found. Each semilocal method relaxed those, and any hybrid's or VASP's values are single points. A positive binding is a gain. One that breaks or much stretches a bond of the slab counts as reacted, and is used only where no other was found, or where most clusters react. A cluster is heaped if an atom sits on top of others, or stands over 1.2 Å above one and clearly further from the slab, so an upright one counts. Any other is called flat, and can be tilted, puckered or even three-dimensional. Either may be a saddle. This method missed our own marks against measurements. In r²SCAN+rVV10, dimers' binding on metals had a median error of 47% (0.09 eV; always guessing the measured median gives 34%), too strong in 6 of 14, with the right sign in 10 of 11 changes over 0.1 eV. Lone atoms' binding, nearly all on metals, had a median error of 26% (0.53 eV; always guessing the measured median gives 15%), too strong in 21 of 26, with the right sign in 48 of 62 changes over 0.1 eV. Whether the flat cluster of six is the lower gave the observed wetting in 50 of 59 pairs, and wrongly said 'wets' in 9 and 'does not wet' in 0, while guessing that metals alone are wetted gets 50. No nitride, silica or passivated face was among these. The search can miss a form's lowest cluster, and the slab, its mesh or a sheet's cell can be too small. A search of twice the effort from another seed, on 25 random pairs whose surface mostly stays intact, ended over 0.1 eV lower for 8 of 129 structures and as much higher for 1 (by at most 1.2 eV, or 11% of that one's binding against free atoms). It found 6 forms that the first hadn't, and missed 3. With a denser mesh (and a metal one layer thicker) or a wider sheet, the binding per atom of 12 clusters of four against free atoms moved by at most 0.09 eV (2%). Heaped less flat moved by at most 0.11 eV (10% of its mean size), but for one case whose new search missed the lowest heap, by 2.0 eV."], "members": [{"member": "Ag", "r²SCAN+rVV10": 1.06, "RPBE": 0.91, "PBEsol": 1.0}, {"member": "Al", "r²SCAN+rVV10": 0.33, "RPBE": 0.21, "PBEsol": 0.37}, {"member": "Au", "r²SCAN+rVV10": 1.7, "RPBE": 1.48, "PBEsol": 1.61}, {"member": "Bi", "note": "Its own record lists doubts.", "r²SCAN+rVV10": 5.17, "RPBE": 4.34, "PBEsol": 4.88}, {"member": "Co", "r²SCAN+rVV10": 1.09, "RPBE": 1.07}, {"member": "Cu", "r²SCAN+rVV10": 1.03, "RPBE": 0.92, "PBEsol": 0.97}, {"member": "Fe", "r²SCAN+rVV10": 0.74, "RPBE": 0.79}, {"member": "In", "note": "Its own record lists doubts.", "r²SCAN+rVV10": 0.88, "RPBE": 0.6, "PBEsol": 0.87}, {"member": "Ir", "r²SCAN+rVV10": 3.19, "RPBE": 3.06, "PBEsol": 2.99}, {"member": "Mg", "note": "Its own record lists doubts.", "r²SCAN+rVV10": 1.03, "RPBE": 0.76, "PBEsol": 0.93}, {"member": "Mn", "r²SCAN+rVV10": 1.32, "RPBE": 1.0, "PBEsol": 1.13}, {"member": "Mo", "r²SCAN+rVV10": 1.54, "RPBE": 1.5, "PBEsol": 1.6}, {"member": "Nb", "note": "Its own record lists doubts.", "r²SCAN+rVV10": 0.71, "RPBE": 0.56, "PBEsol": 0.63}, {"member": "Ni", "r²SCAN+rVV10": 1.63, "RPBE": 1.56}, {"member": "Pd", "note": "Its own record lists doubts.", "r²SCAN+rVV10": 2.29, "RPBE": 2.06, "PBEsol": 2.18}, {"member": "Re", "r²SCAN+rVV10": 2.04, "RPBE": 1.63, "PBEsol": 1.95}, {"member": "Rh", "r²SCAN+rVV10": 3.45, "RPBE": 3.3, "PBEsol": 3.15}, {"member": "Ru", "r²SCAN+rVV10": 2.73, "RPBE": 2.81, "PBEsol": 2.58}, {"member": "Sb", "r²SCAN+rVV10": 5.12, "RPBE": 4.4, "PBEsol": 4.8}, {"member": "Sn", "note": "Its own record lists doubts.", "r²SCAN+rVV10": 1.19, "RPBE": 0.95, "PBEsol": 1.09}, {"member": "Ti", "r²SCAN+rVV10": 1.57, "RPBE": 1.37, "PBEsol": 1.47}, {"member": "W", "r²SCAN+rVV10": 1.79, "RPBE": 1.69, "PBEsol": 1.81}], "agreement": {"margin": 0.05, "RPBE against r²SCAN+rVV10": {"on_each_member's_sign": {"agree": 22, "disagree": 0}, "on_each_pair's_order": {"agree": 213, "disagree": 5, "too_close_to_tell": 13}, "mean_difference": -0.21, "mean_absolute_difference_as_percent_of_the_mean_size": 11.8, "mean_absolute_difference_in_changes_between_members_as_percent_of_their_mean_size": 16.2}, "PBEsol against r²SCAN+rVV10": {"on_each_member's_sign": {"agree": 19, "disagree": 0}, "on_each_pair's_order": {"agree": 164, "disagree": 0, "too_close_to_tell": 7}, "mean_difference": -0.112, "mean_absolute_difference_as_percent_of_the_mean_size": 6.2, "mean_absolute_difference_in_changes_between_members_as_percent_of_their_mean_size": 8.3}}}, {"quantity": "binding per atom, against lone adatoms, in eV", "methods_and_checks": ["Slab DFT in our DFT code, on the lowest flat and heaped clusters that a search with learned potentials and DFT found. Each semilocal method relaxed those, and any hybrid's or VASP's values are single points. A positive binding is a gain. One that breaks or much stretches a bond of the slab counts as reacted, and is used only where no other was found, or where most clusters react. A cluster is heaped if an atom sits on top of others, or stands over 1.2 Å above one and clearly further from the slab, so an upright one counts. Any other is called flat, and can be tilted, puckered or even three-dimensional. Either may be a saddle. This method missed our own marks against measurements. In r²SCAN+rVV10, dimers' binding on metals had a median error of 47% (0.09 eV; always guessing the measured median gives 34%), too strong in 6 of 14, with the right sign in 10 of 11 changes over 0.1 eV. Lone atoms' binding, nearly all on metals, had a median error of 26% (0.53 eV; always guessing the measured median gives 15%), too strong in 21 of 26, with the right sign in 48 of 62 changes over 0.1 eV. Whether the flat cluster of six is the lower gave the observed wetting in 50 of 59 pairs, and wrongly said 'wets' in 9 and 'does not wet' in 0, while guessing that metals alone are wetted gets 50. No nitride, silica or passivated face was among these. The search can miss a form's lowest cluster, and the slab, its mesh or a sheet's cell can be too small. A search of twice the effort from another seed, on 25 random pairs whose surface mostly stays intact, ended over 0.1 eV lower for 8 of 129 structures and as much higher for 1 (by at most 1.2 eV, or 11% of that one's binding against free atoms). It found 6 forms that the first hadn't, and missed 3. With a denser mesh (and a metal one layer thicker) or a wider sheet, the binding per atom of 12 clusters of four against free atoms moved by at most 0.09 eV (2%). Heaped less flat moved by at most 0.11 eV (10% of its mean size), but for one case whose new search missed the lowest heap, by 2.0 eV."], "members": [{"member": "Ag", "r²SCAN+rVV10": 0.01, "RPBE": -0.08, "PBEsol": 0.04}, {"member": "Al", "r²SCAN+rVV10": 0.37, "RPBE": 0.34, "PBEsol": 0.41}, {"member": "Au", "r²SCAN+rVV10": -0.02, "RPBE": -0.1, "PBEsol": 0.02}, {"member": "Bi", "note": "Its own record lists doubts.", "r²SCAN+rVV10": 0.01, "RPBE": -0.03, "PBEsol": 0.05}, {"member": "Co", "r²SCAN+rVV10": 0.08, "RPBE": -0.04}, {"member": "Cu", "r²SCAN+rVV10": 0.12, "RPBE": 0.04, "PBEsol": 0.15}, {"member": "Fe", "r²SCAN+rVV10": 0.22, "RPBE": 0.15}, {"member": "In", "note": "Its own record lists doubts.", "r²SCAN+rVV10": 0.27, "RPBE": 0.18, "PBEsol": 0.32}, {"member": "Ir", "r²SCAN+rVV10": -0.12, "RPBE": -0.17, "PBEsol": -0.05}, {"member": "Mg", "note": "Its own record lists doubts.", "r²SCAN+rVV10": -0.04, "RPBE": 0.0, "PBEsol": 0.01}, {"member": "Mn", "r²SCAN+rVV10": 0.12, "RPBE": 0.12, "PBEsol": 0.29}, {"member": "Mo", "r²SCAN+rVV10": 0.56, "RPBE": 0.49, "PBEsol": 0.65}, {"member": "Nb", "note": "Its own record lists doubts.", "r²SCAN+rVV10": 0.6, "RPBE": 0.63, "PBEsol": 0.77}, {"member": "Ni", "r²SCAN+rVV10": 0.09, "RPBE": 0.02}, {"member": "Pd", "note": "Its own record lists doubts.", "r²SCAN+rVV10": 0.0, "RPBE": -0.09, "PBEsol": 0.03}, {"member": "Pt", "note": "Its own record lists doubts.", "r²SCAN+rVV10": -0.01, "RPBE": -0.08, "PBEsol": 0.04}, {"member": "Re", "r²SCAN+rVV10": 0.29, "RPBE": 0.19, "PBEsol": 0.4}, {"member": "Rh", "r²SCAN+rVV10": -0.05, "RPBE": -0.09, "PBEsol": 0.0}, {"member": "Ru", "r²SCAN+rVV10": -0.13, "RPBE": -0.15, "PBEsol": -0.05}, {"member": "Sb", "r²SCAN+rVV10": -0.04, "RPBE": -0.06, "PBEsol": 0.01}, {"member": "Sn", "note": "Its own record lists doubts.", "r²SCAN+rVV10": 0.33, "RPBE": 0.25, "PBEsol": 0.35}, {"member": "Ti", "r²SCAN+rVV10": 0.31, "RPBE": 0.37, "PBEsol": 0.45}, {"member": "W", "r²SCAN+rVV10": 0.74, "RPBE": 0.63, "PBEsol": 0.81}, {"member": "Zn", "note": "Its own record lists doubts.", "r²SCAN+rVV10": 0.11, "RPBE": 0.0, "PBEsol": 0.13}], "agreement": {"margin": 0.04, "RPBE against r²SCAN+rVV10": {"on_each_member's_sign": {"agree": 13, "disagree": 0, "too_close_to_tell": 11}, "on_each_pair's_order": {"agree": 217, "disagree": 1, "too_close_to_tell": 58}, "mean_difference": -0.0542, "mean_absolute_difference_as_percent_of_the_mean_size": 33.6, "mean_absolute_difference_in_changes_between_members_as_percent_of_their_mean_size": 21.1}, "PBEsol against r²SCAN+rVV10": {"on_each_member's_sign": {"agree": 13, "disagree": 0, "too_close_to_tell": 8}, "on_each_pair's_order": {"agree": 167, "disagree": 0, "too_close_to_tell": 43}, "mean_difference": 0.0667, "mean_absolute_difference_as_percent_of_the_mean_size": 32.9, "mean_absolute_difference_in_changes_between_members_as_percent_of_their_mean_size": 17.4}}}, {"quantity": "energy per atom over the bulk metal, in eV", "methods_and_checks": ["Slab DFT in our DFT code, on the lowest flat and heaped clusters that a search with learned potentials and DFT found. Each semilocal method relaxed those, and any hybrid's or VASP's values are single points. A positive binding is a gain. One that breaks or much stretches a bond of the slab counts as reacted, and is used only where no other was found, or where most clusters react. A cluster is heaped if an atom sits on top of others, or stands over 1.2 Å above one and clearly further from the slab, so an upright one counts. Any other is called flat, and can be tilted, puckered or even three-dimensional. Either may be a saddle. This method missed our own marks against measurements. In r²SCAN+rVV10, dimers' binding on metals had a median error of 47% (0.09 eV; always guessing the measured median gives 34%), too strong in 6 of 14, with the right sign in 10 of 11 changes over 0.1 eV. Lone atoms' binding, nearly all on metals, had a median error of 26% (0.53 eV; always guessing the measured median gives 15%), too strong in 21 of 26, with the right sign in 48 of 62 changes over 0.1 eV. Whether the flat cluster of six is the lower gave the observed wetting in 50 of 59 pairs, and wrongly said 'wets' in 9 and 'does not wet' in 0, while guessing that metals alone are wetted gets 50. No nitride, silica or passivated face was among these. The search can miss a form's lowest cluster, and the slab, its mesh or a sheet's cell can be too small. A search of twice the effort from another seed, on 25 random pairs whose surface mostly stays intact, ended over 0.1 eV lower for 8 of 129 structures and as much higher for 1 (by at most 1.2 eV, or 11% of that one's binding against free atoms). It found 6 forms that the first hadn't, and missed 3. With a denser mesh (and a metal one layer thicker) or a wider sheet, the binding per atom of 12 clusters of four against free atoms moved by at most 0.09 eV (2%). Heaped less flat moved by at most 0.11 eV (10% of its mean size), but for one case whose new search missed the lowest heap, by 2.0 eV."], "members": [{"member": "Ag", "r²SCAN+rVV10": -0.3, "RPBE": -0.5, "PBEsol": -0.3}, {"member": "Al", "r²SCAN+rVV10": -0.6, "RPBE": -0.48, "PBEsol": -0.49}, {"member": "Au", "r²SCAN+rVV10": -0.92, "RPBE": -1.12, "PBEsol": -0.87}, {"member": "Co", "r²SCAN+rVV10": 0.16, "RPBE": 0.02}, {"member": "Cu", "r²SCAN+rVV10": -0.08, "RPBE": -0.26, "PBEsol": -0.06}, {"member": "Fe", "r²SCAN+rVV10": 0.3, "RPBE": 0.14}, {"member": "Ir", "r²SCAN+rVV10": -0.73, "RPBE": -0.92, "PBEsol": -0.53}, {"member": "Mg", "note": "Its own record lists doubts.", "r²SCAN+rVV10": -0.51, "RPBE": -0.38, "PBEsol": -0.45}, {"member": "Mo", "r²SCAN+rVV10": 0.58, "RPBE": 0.46, "PBEsol": 0.64}, {"member": "Nb", "note": "Its own record lists doubts.", "r²SCAN+rVV10": 0.34, "RPBE": 0.31, "PBEsol": 0.43}, {"member": "Ni", "r²SCAN+rVV10": -0.2, "RPBE": -0.43}, {"member": "Pd", "note": "Its own record lists doubts.", "r²SCAN+rVV10": -1.02, "RPBE": -1.19, "PBEsol": -0.96}, {"member": "Pt", "note": "Its own record lists doubts.", "r²SCAN+rVV10": -1.45, "RPBE": -1.61, "PBEsol": -1.28}, {"member": "Re", "r²SCAN+rVV10": 0.67, "RPBE": 0.55, "PBEsol": 0.77}, {"member": "Rh", "r²SCAN+rVV10": -0.92, "RPBE": -1.08, "PBEsol": -0.74}, {"member": "Ru", "r²SCAN+rVV10": -0.11, "RPBE": -0.28, "PBEsol": 0.09}, {"member": "Ti", "r²SCAN+rVV10": -0.05, "RPBE": 0.02, "PBEsol": 0.05}, {"member": "W", "r²SCAN+rVV10": 1.12, "RPBE": 0.93, "PBEsol": 1.09}, {"member": "Zn", "note": "Its own record lists doubts.", "r²SCAN+rVV10": -0.39, "RPBE": -0.44, "PBEsol": -0.34}], "agreement": {"margin": 0.04, "RPBE against r²SCAN+rVV10": {"on_each_member's_sign": {"agree": 17, "disagree": 0, "too_close_to_tell": 2}, "on_each_pair's_order": {"agree": 159, "disagree": 4, "too_close_to_tell": 8}, "mean_difference": -0.113, "mean_absolute_difference_as_percent_of_the_mean_size": 26.7, "mean_absolute_difference_in_changes_between_members_as_percent_of_their_mean_size": 15.1}, "PBEsol against r²SCAN+rVV10": {"on_each_member's_sign": {"agree": 14, "disagree": 2}, "on_each_pair's_order": {"agree": 113, "disagree": 0, "too_close_to_tell": 7}, "mean_difference": 0.0887, "mean_absolute_difference_as_percent_of_the_mean_size": 15.1, "mean_absolute_difference_in_changes_between_members_as_percent_of_their_mean_size": 10.0}}}]}